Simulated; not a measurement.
{"series": "Wet etching of Ge(OH)₃–OGe(OH)₃ by OH⁻", "what_changes": "the number of explicit waters", "about": "These values are gathered from the members' own records, and the series may have further members that aren't given here. A pair of members is compared in the methods that have both. The methods disagree on it if two put it in opposite orders, each by more than any stated margin, and it's otherwise too close to tell if one is within that margin. Signs are counted likewise. A percentage is null where the mean size is within the margin. Agreement between methods doesn't show that they're right.", "quantities": [{"quantity": "the free-energy barrier at 25 °C, in kJ/mol, as the largest rise from the separate reactants, their complex or an intermediate", "methods_and_checks": ["Each cluster is a free molecule, whose name gives the bond that breaks after a dash, or as atoms 1 and 2 of its SMILES, and one step's rate isn't a film's etch rate. The functionals' values are def2-TZVPD single points by PySCF 2.15.1, in SMD water unless another continuum is named, on B3LYP-D4's structures, which a learned potential proposed, and with B3LYP-D4's vibrations. Any CCSD(T) is Psi4 1.11's DLPNO, with MP2's correction to the basis limit and ωB97M-V's solvation. The separate reactants are the cluster alone, and the etchant with its waters, each at 1 mol/L but for water, which is pure. Every method's barrier is along the path whose top is the lowest found by ωB97M-V, though it may start from a minimum beside that path, and every method's highest free energy is on that same path, which needn't be the lowest by the other methods. These calculations missed their check against measurements. ωB97M-V's barriers are 13 kJ/mol (17%) off on average for molecules in water, and order 49 of 53 clearly different pairs rightly, but its differences are about as far off as the measured ones are large. Against films' etch rates it's 27 kJ/mol (30%) off for Si, Ge and their compounds, and 44 (54%) too low for metals' oxides. It orders only 24 of 35 clear pairs of films rightly, and wrongly makes nitride faster than silica in dilute HF, and Ge slower than Si in H₂O₂.", {"for": ["no further water molecules", "1 further water molecule"], "about": "The continuum alone hydrates a small ion too weakly, so with few waters the separate reactants lie too high, by tens of kJ/mol where there are none, and the levels above them are too low. The barrier can still be much higher, with so little water to carry a proton or hydrate the group that leaves."}, "Water's own path also runs in such a bath, so a barrier above water's doesn't mean that this etchant slows the step."], "members": [{"member": "no further water molecules", "note": "Associative.", "ωB97M-V": 33.5, "PBE0-D3(BJ)": 29.7, "r²SCAN-D4": 32.6, "LC-ωPBE-D3(BJ)": 33.5, "ωB97M-V in C-PCM": 31.9}, {"member": "1 further water molecule", "note": "Associative.", "ωB97M-V": 37.1, "PBE0-D3(BJ)": 33.0, "r²SCAN-D4": 34.5, "LC-ωPBE-D3(BJ)": 36.0, "ωB97M-V in C-PCM": 39.5}, {"member": "2 further water molecules", "note": "Associative.", "ωB97M-V": 33.2, "PBE0-D3(BJ)": 31.2, "r²SCAN-D4": 30.7, "LC-ωPBE-D3(BJ)": 31.9, "ωB97M-V in C-PCM": 33.3}, {"member": "3 further water molecules", "note": "Associative.", "ωB97M-V": 39.3, "PBE0-D3(BJ)": 36.3, "r²SCAN-D4": 35.5, "LC-ωPBE-D3(BJ)": 42.0, "ωB97M-V in C-PCM": 40.8}, {"member": "4 further water molecules", "note": "Associative.", "ωB97M-V": 35.4, "PBE0-D3(BJ)": 32.8, "r²SCAN-D4": 31.0, "LC-ωPBE-D3(BJ)": 35.9, "ωB97M-V in C-PCM": 33.6}, {"member": "6 further water molecules", "note": "Associative.", "ωB97M-V": 23.2, "PBE0-D3(BJ)": 17.4, "r²SCAN-D4": 23.0, "LC-ωPBE-D3(BJ)": 19.3, "ωB97M-V in C-PCM": 21.6}], "agreement": {"margin": 4.0, "all methods": {"on_each_member's_sign": {"agree": 6, "disagree": 0}, "on_each_pair's_order": {"agree": 6, "disagree": 0, "too_close_to_tell": 9}}, "PBE0-D3(BJ) against ωB97M-V": {"on_each_member's_sign": {"agree": 6, "disagree": 0}, "on_each_pair's_order": {"agree": 7, "disagree": 0, "too_close_to_tell": 8}, "mean_difference": -3.55, "mean_absolute_difference_as_percent_of_the_mean_size": 10.6, "mean_absolute_difference_in_changes_between_members_as_percent_of_their_mean_size": 25.8}, "r²SCAN-D4 against ωB97M-V": {"on_each_member's_sign": {"agree": 6, "disagree": 0}, "on_each_pair's_order": {"agree": 6, "disagree": 0, "too_close_to_tell": 9}, "mean_difference": -2.4, "mean_absolute_difference_as_percent_of_the_mean_size": 7.1, "mean_absolute_difference_in_changes_between_members_as_percent_of_their_mean_size": 31.7}, "LC-ωPBE-D3(BJ) against ωB97M-V": {"on_each_member's_sign": {"agree": 6, "disagree": 0}, "on_each_pair's_order": {"agree": 7, "disagree": 0, "too_close_to_tell": 8}, "mean_difference": -0.517, "mean_absolute_difference_as_percent_of_the_mean_size": 4.7, "mean_absolute_difference_in_changes_between_members_as_percent_of_their_mean_size": 42.0}, "ωB97M-V in C-PCM against ωB97M-V": {"on_each_member's_sign": {"agree": 6, "disagree": 0}, "on_each_pair's_order": {"agree": 7, "disagree": 0, "too_close_to_tell": 8}, "mean_difference": -0.167, "mean_absolute_difference_as_percent_of_the_mean_size": 4.5, "mean_absolute_difference_in_changes_between_members_as_percent_of_their_mean_size": 34.0}}}, {"quantity": "the path's highest free energy above the separate reactants at 25 °C, in kJ/mol", "methods_and_checks": ["Each cluster is a free molecule, whose name gives the bond that breaks after a dash, or as atoms 1 and 2 of its SMILES, and one step's rate isn't a film's etch rate. The functionals' values are def2-TZVPD single points by PySCF 2.15.1, in SMD water unless another continuum is named, on B3LYP-D4's structures, which a learned potential proposed, and with B3LYP-D4's vibrations. Any CCSD(T) is Psi4 1.11's DLPNO, with MP2's correction to the basis limit and ωB97M-V's solvation. The separate reactants are the cluster alone, and the etchant with its waters, each at 1 mol/L but for water, which is pure. Every method's barrier is along the path whose top is the lowest found by ωB97M-V, though it may start from a minimum beside that path, and every method's highest free energy is on that same path, which needn't be the lowest by the other methods. These calculations missed their check against measurements. ωB97M-V's barriers are 13 kJ/mol (17%) off on average for molecules in water, and order 49 of 53 clearly different pairs rightly, but its differences are about as far off as the measured ones are large. Against films' etch rates it's 27 kJ/mol (30%) off for Si, Ge and their compounds, and 44 (54%) too low for metals' oxides. It orders only 24 of 35 clear pairs of films rightly, and wrongly makes nitride faster than silica in dilute HF, and Ge slower than Si in H₂O₂.", {"for": ["no further water molecules", "1 further water molecule"], "about": "The continuum alone hydrates a small ion too weakly, so with few waters the separate reactants lie too high, by tens of kJ/mol where there are none, and the levels above them are too low. The barrier can still be much higher, with so little water to carry a proton or hydrate the group that leaves."}, "Water's own path also runs in such a bath, so a barrier above water's doesn't mean that this etchant slows the step."], "members": [{"member": "no further water molecules", "ωB97M-V": -45.8, "PBE0-D3(BJ)": -48.2, "r²SCAN-D4": -59.4, "LC-ωPBE-D3(BJ)": -42.3, "ωB97M-V in C-PCM": -74.0}, {"member": "1 further water molecule", "ωB97M-V": -22.6, "PBE0-D3(BJ)": -21.7, "r²SCAN-D4": -31.0, "LC-ωPBE-D3(BJ)": -15.7, "ωB97M-V in C-PCM": -47.2}, {"member": "2 further water molecules", "ωB97M-V": -11.0, "PBE0-D3(BJ)": -8.3, "r²SCAN-D4": -18.4, "LC-ωPBE-D3(BJ)": -2.4, "ωB97M-V in C-PCM": -28.1}, {"member": "3 further water molecules", "ωB97M-V": 1.3, "PBE0-D3(BJ)": 4.5, "r²SCAN-D4": -7.5, "LC-ωPBE-D3(BJ)": 13.2, "ωB97M-V in C-PCM": -11.9}, {"member": "4 further water molecules", "ωB97M-V": 5.0, "PBE0-D3(BJ)": 5.3, "r²SCAN-D4": -4.7, "LC-ωPBE-D3(BJ)": 16.3, "ωB97M-V in C-PCM": -10.8}, {"member": "6 further water molecules", "ωB97M-V": -1.4, "PBE0-D3(BJ)": -4.5, "r²SCAN-D4": -11.0, "LC-ωPBE-D3(BJ)": 7.3, "ωB97M-V in C-PCM": -16.4}], "agreement": {"margin": 4.0, "all methods": {"on_each_member's_sign": {"agree": 2, "disagree": 3, "too_close_to_tell": 1}, "on_each_pair's_order": {"agree": 12, "disagree": 0, "too_close_to_tell": 3}}, "PBE0-D3(BJ) against ωB97M-V": {"on_each_member's_sign": {"agree": 4, "disagree": 0, "too_close_to_tell": 2}, "on_each_pair's_order": {"agree": 12, "disagree": 0, "too_close_to_tell": 3}, "mean_difference": 0.267, "mean_absolute_difference_as_percent_of_the_mean_size": 14.5, "mean_absolute_difference_in_changes_between_members_as_percent_of_their_mean_size": 14.1}, "r²SCAN-D4 against ωB97M-V": {"on_each_member's_sign": {"agree": 3, "disagree": 1, "too_close_to_tell": 2}, "on_each_pair's_order": {"agree": 13, "disagree": 0, "too_close_to_tell": 2}, "mean_difference": -9.58, "mean_absolute_difference_as_percent_of_the_mean_size": 66.0, "mean_absolute_difference_in_changes_between_members_as_percent_of_their_mean_size": 10.6}, "LC-ωPBE-D3(BJ) against ωB97M-V": {"on_each_member's_sign": {"agree": 3, "disagree": 0, "too_close_to_tell": 3}, "on_each_pair's_order": {"agree": 13, "disagree": 0, "too_close_to_tell": 2}, "mean_difference": 8.48, "mean_absolute_difference_as_percent_of_the_mean_size": 58.4, "mean_absolute_difference_in_changes_between_members_as_percent_of_their_mean_size": 16.5}, "ωB97M-V in C-PCM against ωB97M-V": {"on_each_member's_sign": {"agree": 3, "disagree": 1, "too_close_to_tell": 2}, "on_each_pair's_order": {"agree": 13, "disagree": 0, "too_close_to_tell": 2}, "mean_difference": -19.0, "mean_absolute_difference_as_percent_of_the_mean_size": 130.8, "mean_absolute_difference_in_changes_between_members_as_percent_of_their_mean_size": 31.3}}}]}